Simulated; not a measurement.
{"material": "P6₃/mmc MoTe₂(0001) on Fdd2 PtF₄(010)", "family": "junctions of semiconductors and insulators", "design": {"substrate": "PtF4", "film": "MoTe2", "fit": 1}, "method": "One abrupt interface between two stoichiometric slabs in vacuum, at 0 K, with the film strained to the substrate. Indices are on the axes of each space group's standard setting. Each crystal was relaxed beforehand in r²SCAN+rVV10 in VASP. The learned potential PET-MAD ranked its faces and endings, and with D3 chose the arrangement, and but for magnetic metals and some other magnets set the film's thinning and inner displacements and each slab's far face, which DFT holds as they are. r²SCAN+rVV10 in our DFT code (PAW, 480 eV, dipole correction) relaxed up to 6 Å on each side of the interface, and the same atoms of each slab alone, for up to three pairs of endings. The values are those of the pair with the highest work of separation less the cost of its two cuts, which is the potential's less what the bare slabs gain in DFT. Band edges are those of the unstrained bulk crystals in HSE06, plus any spin–orbit shift from r²SCAN in VASP, lined up by the atoms' potentials in each slab's middle, and followed to the interface along any field there.", "check_against_measurements": {"summary": "The valence offsets were compared with published measurements on 103 pairs, whatever face was measured, and the conduction offsets on 40, many of them derived from measured gaps. They were 0.91 and 0.93 eV off (root mean square). Half of the valence offsets were within 0.38 eV, but 19 missed by over 1 eV, and the worst by 3.9 eV. Sorted afterwards, those with a face that is said to be made neutral by a partly filled plane, or with a warning of a field, did no better than predicting no change, and those with a gap of over 6 eV were about 1.2 eV off. The work and the dipole are unchecked. About a fifth of the library was added after this comparison: most of its magnets, ordered alloys and semimetals, every crystal of over 24 atoms, and those with Pr, Nd or a noble gas.", "properties": {"valence offset": {"bar": "missed, with a mean error in a change of 0.92 eV, against a bar of 0.35 and 1.76 for predicting no change", "least_change_taken_as_resolved": "0.95 eV"}, "conduction offset": {"bar": "missed, with a mean error in a change of 0.70 eV, against a bar of 0.35 and 1.42 for predicting no change", "least_change_taken_as_resolved": "0.95 eV"}}}, "warnings": ["Nothing tests how far the two crystals would react in time, or whether this interface could be grown. Other faces, endings or oxygen contents can give very different values."], "caution": "Some of these results are doubtful; see the notes after them.", "substrate": {"formula": "PtF4", "space_group": "Fdd2", "lattice_lengths_A": [9.236, 9.595, 5.534], "face": "(010)", "cells_in_the_ending": 1, "outer_planes_before_relaxing": "F, F at 0.8 Å, Pt at 1.6 Å, F₂ at 2.4 Å (the cut goes through a plane of F₂, and leaves it partly filled, with F)", "on_the_relaxed_bare_face": "each element's outermost atom lies at a depth of 0.0 Å for F and 1.4 Å for Pt", "hse06_gap_eV": 3.3, "r2scan_rvv10_gap_without_spin_orbit_coupling_eV": 1.82, "spin_orbit_coupling_included": true, "bare_ionisation_energy_eV": 11.67, "bare_electron_affinity_eV": 8.37}, "film": {"formula": "MoTe2", "space_group": "P6_3/mmc", "lattice_lengths_A": [3.546, 3.546, 14.239], "face": "(0001)", "cells_in_the_ending": 1, "outer_planes_before_relaxing": "Te, Mo at 1.8 Å", "on_the_relaxed_bare_face": "each element's outermost atom lies at a depth of 0.0 Å for Te and 1.8 Å for Mo", "note": "The lattice lengths are the unstrained crystal's, and the bare levels the strained film's.", "hse06_gap_eV": 1.21, "r2scan_rvv10_gap_without_spin_orbit_coupling_eV": 0.9, "spin_orbit_coupling_included": true, "bare_ionisation_energy_eV": 5.14, "bare_electron_affinity_eV": 3.93}, "fit": "7 cells of MoTe₂(0001) on 3 of PtF₄(010), with [1-540] along [100], in 76.7 Å² and 204 atoms; the film is strained by +2.2% and −1.6% in the plane and −0.1% along its normal", "values": {"valence_offset_eV": 1.99, "conduction_offset_eV": -0.1, "work_of_separation_J_per_m2": 0.62, "shortest_distance_across_A": 2.76, "interface_dipole_eV": -4.54, "alignment": "between types I and II, as the two conduction edges are nearly level"}, "standard_errors": {}, "definitions": {"valence_offset_eV": "The film's valence edge less the substrate's.", "conduction_offset_eV": "The film's conduction edge less the substrate's.", "work_of_separation_J_per_m2": "The energy to part the interface into two relaxed slabs, with the film still strained.", "shortest_distance_across_A": "The shortest distance between an atom of the substrate and one of the film.", "interface_dipole_eV": "How far joining raises the film's levels against the substrate's, from where a common vacuum level puts them."}, "search": ["the learned potential PET-MAD, with D3's dispersion, relaxed 32 placings, and has a work of separation of 0.91 J/m² for this one", "PtF₄ ends, before relaxing and in one cell of its face, in F, F at 0.8 Å, Pt at 1.6 Å, F₂ at 2.4 Å (the cut goes through a plane of F₂, and leaves it partly filled, with F)", "MoTe₂ ends, before relaxing and in one cell of its face, in Te, Mo at 1.8 Å"], "other_endings": [], "bonding": "shortest distance across 2.76 Å (Te–F, the film's atom first); contacts within 1.17 times their covalent radii and 0.7 Å of both atoms' shortest: none", "structure": {"cell_A": [[7.922, 4.747, 0.0], [-8.227, 4.747, 0.0], [0.0, 0.0, 60.48]], "symbols": "F F Pt F F F F Pt F F F F Pt F F F F Pt F F F F Pt F F F F Pt F F F F Pt F F F F Pt F F F F Pt F F F F Pt F F F F Pt F F F F Pt F F F F Pt F F F F Pt F F F F Pt F F F F Pt F F F F Pt F F F F Pt F F F F Pt F F F F Pt F F F F Pt F F F F Pt F F F F Pt F F F F Pt F F Te Mo Te Te Mo Te Te Mo Te Te Mo Te Te Mo Te Te Mo Te Te Mo Te Te Mo Te Te Mo Te Te Mo Te Te Mo Te Te Mo Te Te Mo Te Te Mo Te Te Mo Te Te Mo Te Te Mo Te Te Mo Te Te Mo Te Te Mo Te Te Mo Te Te Mo Te Te Mo Te Te Mo Te Te Mo Te Te Mo Te Te Mo Te Te Mo Te", "substrate_atoms": 120, "positions_from_the_learned_potential_A": [[-3.84, 4.85, 6.87], [-6.65, 4.85, 7.56], [2.5, 5.12, 8.46], [-0.58, 8.1, 9.01], [0.74, 5.59, 9.35], [-1.89, 5.56, 10.16], [2.07, 7.91, 10.0], [-0.18, 4.8, 10.89], [-3.93, 4.2, 11.62], [0.06, 6.62, 11.76], [-6.58, 4.22, 12.47], [2.71, 6.61, 12.52], [1.1, 7.15, 13.33], [0.78, 5.47, 14.13], [-0.63, 7.82, 14.14], [2.06, 7.82, 14.92], [-1.91, 5.47, 14.93], [-4.13, 2.4, 15.73], [0.04, 6.64, 16.53], [-3.91, 4.25, 16.54], [2.75, 6.62, 17.32], [-6.61, 4.26, 17.33], [2.52, 4.77, 18.13], [-0.64, 7.84, 18.93], [0.79, 5.45, 18.94], [-1.9, 5.45, 19.71], [2.05, 7.84, 19.72], [-0.17, 4.77, 20.53], [-3.94, 4.24, 21.35], [0.07, 6.61, 21.39], [-6.56, 4.18, 22.15], [2.69, 6.45, 22.43], [1.04, 7.16, 23.03], [0.47, 5.49, 23.96], [-0.76, 7.9, 23.6], [1.95, 7.72, 24.7], [-1.17, 7.38, 26.37], [-4.26, 4.0, 25.12], [0.17, 0.25, 25.65], [-5.36, 4.81, 26.46], [6.93, 4.85, 6.87], [4.12, 4.85, 7.56], [-2.88, 5.12, 8.46], [2.27, 3.35, 9.01], [-4.65, 5.59, 9.35], [0.95, 0.81, 10.16], [4.91, 3.16, 10.0], [-5.56, 4.8, 10.89], [6.84, 4.2, 11.62], [2.9, 1.87, 11.76], [4.18, 4.22, 12.47], [-2.67, 6.61, 12.52], [3.95, 2.4, 13.33], [-4.6, 5.47, 14.13], [2.21, 3.08, 14.14], [4.9, 3.08, 14.92], [0.93, 0.72, 14.93], [-1.59, 7.15, 15.73], [2.89, 1.89, 16.53], [6.86, 4.25, 16.54], [-2.64, 6.62, 17.32], [4.16, 4.26, 17.33], [-2.86, 4.77, 18.13], [2.2, 3.09, 18.93], [-4.59, 5.45, 18.94], [0.94, 0.7, 19.71], [4.89, 3.09, 19.72], [-5.55, 4.77, 20.53], [6.82, 4.22, 21.33], [2.98, 1.86, 21.36], [4.27, 4.17, 22.17], [-2.62, 6.37, 22.51], [3.95, 2.38, 23.0], [-4.88, 5.42, 23.83], [2.12, 3.17, 23.37], [4.84, 2.95, 24.7], [2.03, 2.48, 25.94], [6.55, 4.01, 25.14], [2.91, 4.92, 25.36], [5.59, 4.88, 26.55], [1.55, 4.85, 6.87], [-1.27, 4.85, 7.56], [-0.04, 0.37, 8.46], [-3.11, 3.35, 9.01], [6.12, 5.59, 9.35], [3.49, 5.56, 10.16], [-0.47, 3.16, 10.0], [5.21, 4.8, 10.89], [1.45, 4.2, 11.62], [-2.48, 1.87, 11.76], [-1.2, 4.22, 12.47], [0.17, 1.86, 12.52], [-1.44, 2.4, 13.33], [6.16, 5.47, 14.13], [-3.17, 3.08, 14.14], [-0.48, 3.08, 14.92], [3.47, 5.47, 14.93], [1.25, 2.4, 15.73], [-2.5, 1.89, 16.53], [1.48, 4.25, 16.54], [0.21, 1.87, 17.32], [-1.23, 4.26, 17.33], [-0.02, 0.03, 18.13], [-3.18, 3.09, 18.93], [6.17, 5.45, 18.94], [3.48, 5.45, 19.71], [-0.49, 3.09, 19.72], [5.22, 4.77, 20.53], [1.45, 4.26, 21.32], [-2.46, 1.86, 21.41], [-1.13, 4.18, 22.17], [0.17, 1.68, 22.41], [-1.46, 2.4, 23.04], [5.89, 5.44, 23.9], [-3.26, 3.15, 23.63], [-0.48, 2.98, 24.69], [-3.76, 2.65, 26.38], [1.32, 3.96, 24.98], [-2.74, 4.99, 25.7], [0.56, 4.67, 26.59], [-0.2, 3.34, 53.61], [-0.66, 5.36, 51.82], [-0.2, 3.34, 50.03], [-0.66, 5.33, 46.54], [-0.21, 3.31, 44.75], [-0.66, 5.33, 42.96], [-0.21, 3.32, 39.44], [-0.66, 5.34, 37.65], [-0.21, 3.32, 35.86], [-0.68, 5.3, 32.38], [-0.25, 3.29, 30.58], [-0.74, 5.32, 28.81], [6.68, 4.7, 53.61], [-1.7, 1.97, 51.82], [6.68, 4.7, 50.03], [-1.71, 1.94, 46.54], [6.67, 4.66, 44.75], [-1.71, 1.94, 42.96], [6.67, 4.68, 39.44], [-1.71, 1.95, 37.65], [6.67, 4.68, 35.86], [-1.74, 1.9, 32.35], [6.63, 4.63, 30.55], [-1.74, 1.92, 28.77], [-3.64, 2.66, 53.61], [-4.1, 4.69, 51.82], [-3.64, 2.67, 50.03], [-4.1, 4.65, 46.54], [-3.65, 2.63, 44.75], [-4.1, 4.65, 42.96], [-3.64, 2.64, 39.44], [-4.1, 4.66, 37.65], [-3.64, 2.64, 35.86], [-4.14, 4.6, 32.38], [-3.67, 2.58, 30.57], [-4.1, 4.62, 28.85], [-2.59, 6.06, 53.61], [5.17, 3.33, 51.82], [-2.59, 6.06, 50.03], [5.17, 3.3, 46.54], [-2.6, 6.02, 44.75], [5.17, 3.29, 42.96], [-2.6, 6.03, 39.44], [5.17, 3.31, 37.65], [-2.6, 6.03, 35.86], [5.13, 3.29, 32.37], [-2.64, 6.0, 30.63], [5.12, 3.23, 28.8], [3.24, 4.02, 53.61], [2.78, 6.04, 51.82], [3.24, 4.02, 50.03], [2.78, 6.01, 46.54], [3.23, 3.99, 44.75], [2.77, 6.01, 42.96], [3.23, 4.0, 39.44], [2.78, 6.02, 37.65], [3.23, 4.0, 35.86], [2.73, 5.97, 32.35], [3.19, 3.96, 30.57], [2.75, 5.97, 28.76], [0.84, 6.73, 53.61], [0.39, 8.75, 51.82], [0.85, 6.74, 50.03], [0.38, 8.72, 46.54], [0.84, 6.7, 44.75], [0.38, 8.72, 42.96], [0.84, 6.71, 39.44], [0.38, 8.73, 37.65], [0.84, 6.71, 35.86], [0.34, 8.68, 32.35], [0.8, 6.67, 30.55], [0.36, 8.7, 28.75], [-6.03, 5.38, 53.61], [1.74, 2.65, 51.82], [-6.03, 5.38, 50.03], [1.73, 2.62, 46.54], [-6.04, 5.34, 44.75], [1.73, 2.62, 42.96], [-6.04, 5.35, 39.44], [1.73, 2.63, 37.65], [-6.04, 5.35, 35.86], [1.7, 2.58, 32.36], [-6.08, 5.3, 30.58], [1.69, 2.58, 28.8]], "relaxed_positions_A": [[-3.84, 4.85, 6.87], [-6.65, 4.85, 7.56], [2.5, 5.12, 8.46], [-0.58, 8.1, 9.01], [0.74, 5.59, 9.35], [-1.89, 5.56, 10.16], [2.07, 7.91, 10.0], [-0.18, 4.8, 10.89], [-3.93, 4.2, 11.62], [0.06, 6.62, 11.76], [-6.58, 4.22, 12.47], [2.71, 6.61, 12.52], [1.1, 7.15, 13.33], [0.78, 5.47, 14.13], [-0.63, 7.82, 14.14], [2.06, 7.82, 14.92], [-1.91, 5.47, 14.93], [-4.13, 2.4, 15.73], [0.04, 6.64, 16.53], [-3.91, 4.25, 16.54], [2.75, 6.62, 17.32], [-6.61, 4.26, 17.33], [2.52, 4.77, 18.13], [-0.64, 7.84, 18.93], [0.79, 5.45, 18.94], [-1.9, 5.45, 19.71], [2.05, 7.84, 19.72], [-0.17, 4.77, 20.53], [-3.95, 4.23, 21.35], [0.07, 6.6, 21.36], [-6.55, 4.18, 22.13], [2.69, 6.45, 22.41], [1.04, 7.14, 23.0], [0.45, 5.45, 23.9], [-0.76, 7.82, 23.54], [1.93, 7.69, 24.69], [-1.12, 7.34, 26.25], [-4.28, 3.99, 25.07], [0.18, 0.23, 25.46], [-5.37, 4.8, 26.37], [6.93, 4.85, 6.87], [4.12, 4.85, 7.56], [-2.88, 5.12, 8.46], [2.27, 3.35, 9.01], [-4.65, 5.59, 9.35], [0.95, 0.81, 10.16], [4.91, 3.16, 10.0], [-5.56, 4.8, 10.89], [6.84, 4.2, 11.62], [2.9, 1.87, 11.76], [4.18, 4.22, 12.47], [-2.67, 6.61, 12.52], [3.95, 2.4, 13.33], [-4.6, 5.47, 14.13], [2.21, 3.08, 14.14], [4.9, 3.08, 14.92], [0.93, 0.72, 14.93], [-1.59, 7.15, 15.73], [2.89, 1.89, 16.53], [6.86, 4.25, 16.54], [-2.64, 6.62, 17.32], [4.16, 4.26, 17.33], [-2.86, 4.77, 18.13], [2.2, 3.09, 18.93], [-4.59, 5.45, 18.94], [0.94, 0.7, 19.71], [4.89, 3.09, 19.72], [-5.55, 4.77, 20.53], [6.82, 4.23, 21.34], [2.97, 1.85, 21.33], [4.25, 4.19, 22.15], [-2.64, 6.38, 22.47], [3.93, 2.38, 22.99], [-4.92, 5.4, 23.79], [2.12, 3.13, 23.36], [4.82, 2.95, 24.7], [2.0, 2.47, 25.9], [6.55, 3.98, 25.07], [2.87, 4.92, 25.27], [5.64, 4.89, 26.46], [1.55, 4.85, 6.87], [-1.27, 4.85, 7.56], [-0.04, 0.37, 8.46], [-3.11, 3.35, 9.01], [6.12, 5.59, 9.35], [3.49, 5.56, 10.16], [-0.47, 3.16, 10.0], [5.21, 4.8, 10.89], [1.45, 4.2, 11.62], [-2.48, 1.87, 11.76], [-1.2, 4.22, 12.47], [0.17, 1.86, 12.52], [-1.44, 2.4, 13.33], [6.16, 5.47, 14.13], [-3.17, 3.08, 14.14], [-0.48, 3.08, 14.92], [3.47, 5.47, 14.93], [1.25, 2.4, 15.73], [-2.5, 1.89, 16.53], [1.48, 4.25, 16.54], [0.21, 1.87, 17.32], [-1.23, 4.26, 17.33], [-0.02, 0.03, 18.13], [-3.18, 3.09, 18.93], [6.17, 5.45, 18.94], [3.48, 5.45, 19.71], [-0.49, 3.09, 19.72], [5.22, 4.77, 20.53], [1.45, 4.27, 21.32], [-2.46, 1.85, 21.39], [-1.14, 4.19, 22.16], [0.17, 1.69, 22.39], [-1.46, 2.39, 23.02], [5.86, 5.41, 23.85], [-3.25, 3.09, 23.6], [-0.5, 2.98, 24.68], [-3.76, 2.63, 26.29], [1.29, 3.95, 24.96], [-2.75, 4.99, 25.55], [0.5, 4.69, 26.52], [-0.24, 3.32, 53.58], [-0.7, 5.34, 51.8], [-0.24, 3.32, 50.01], [-0.7, 5.31, 46.52], [-0.25, 3.28, 44.73], [-0.7, 5.31, 42.94], [-0.24, 3.3, 39.42], [-0.7, 5.32, 37.63], [-0.24, 3.3, 35.83], [-0.69, 5.31, 32.48], [-0.26, 3.29, 30.69], [-0.74, 5.32, 28.9], [6.64, 4.68, 53.58], [-1.74, 1.95, 51.8], [6.64, 4.68, 50.01], [-1.75, 1.92, 46.52], [6.63, 4.64, 44.73], [-1.75, 1.92, 42.94], [6.63, 4.65, 39.42], [-1.75, 1.93, 37.63], [6.63, 4.65, 35.83], [-1.74, 1.9, 32.46], [6.63, 4.64, 30.66], [-1.74, 1.93, 28.86], [-3.68, 2.64, 53.58], [-4.14, 4.66, 51.8], [-3.68, 2.64, 50.01], [-4.14, 4.63, 46.52], [-3.68, 2.61, 44.73], [-4.14, 4.63, 42.94], [-3.68, 2.62, 39.42], [-4.14, 4.64, 37.63], [-3.68, 2.62, 35.83], [-4.14, 4.61, 32.48], [-3.67, 2.59, 30.69], [-4.1, 4.63, 28.93], [-2.63, 6.03, 53.58], [5.14, 3.31, 51.8], [-2.63, 6.03, 50.01], [5.13, 3.27, 46.52], [-2.64, 6.0, 44.73], [5.13, 3.27, 42.94], [-2.64, 6.01, 39.42], [5.13, 3.29, 37.63], [-2.64, 6.01, 35.83], [5.13, 3.29, 32.48], [-2.64, 6.01, 30.74], [5.12, 3.24, 28.89], [3.2, 4.0, 53.58], [2.74, 6.02, 51.8], [3.2, 4.0, 50.01], [2.74, 5.99, 46.52], [3.19, 3.96, 44.73], [2.73, 5.98, 42.94], [3.19, 3.97, 39.42], [2.74, 6.0, 37.63], [3.19, 3.98, 35.83], [2.73, 5.98, 32.46], [3.19, 3.97, 30.69], [2.74, 5.98, 28.86], [0.81, 6.71, 53.58], [0.35, 8.73, 51.8], [0.81, 6.71, 50.01], [0.34, 8.7, 46.52], [0.8, 6.68, 44.73], [0.34, 8.7, 42.94], [0.8, 6.69, 39.42], [0.34, 8.71, 37.63], [0.8, 6.69, 35.83], [0.33, 8.69, 32.45], [0.8, 6.68, 30.67], [0.35, 8.7, 28.86], [-6.07, 5.35, 53.58], [1.7, 2.63, 51.8], [-6.07, 5.36, 50.01], [1.69, 2.6, 46.52], [-6.08, 5.32, 44.73], [1.69, 2.59, 42.94], [-6.08, 5.33, 39.42], [1.69, 2.61, 37.63], [-6.08, 5.33, 35.83], [1.69, 2.59, 32.46], [-6.07, 5.31, 30.69], [1.68, 2.58, 28.9]], "largest_force_eV_per_A": 0.124}, "notes_on_the_results": {"warnings": ["Alone, the slab of PtF₄ has states deep in its gap, as a face that isn't fully reconstructed does. Its bare levels, the dipole and the work may therefore be far from a real surface's, and so may the line-up where the crystals hardly bond.", "The joined cell has next to no gap in r²SCAN, so the offsets depend on how the states there are filled.", "The joined cell has rearranged, moving an atom of F in PtF₄ by 3.2 Å, and another search could end elsewhere.", "Alone, the slab of PtF₄ has rearranged, moving an atom of F by 1.9 Å, much as in the joined cell. Its bare levels are that slab's, and the work is measured against it."]}, "run_times": ["structure search with the learned potential PET-MAD and D3 (204 atoms): 837 s on 16 vCPUs (AMD EPYC).", "r²SCAN+rVV10 potentials and edges of a bulk crystal in our DFT code, 2 runs (6 to 10 atoms): 4 to 12 s each on 16 vCPUs (AMD EPYC).", "HSE06 band edges of a bulk crystal in our DFT code, 2 runs (6 to 10 atoms): 19 to 31 s each on 16 vCPUs (AMD EPYC, Intel Xeon).", "r²SCAN+rVV10 relaxation of a slab in our DFT code, 3 runs (84 to 204 atoms): 35 to 1,319 s each on 16 vCPUs (Intel Xeon).", "r²SCAN+rVV10 single point of a slab in our DFT code (204 atoms): 386 s on 60 vCPUs (Intel Xeon).", "r²SCAN+rVV10 single point of a slab in our DFT code, 2 runs (84 to 120 atoms): 235 to 287 s each on 16 vCPUs (Intel Xeon)."]}